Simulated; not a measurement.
{"formula": "La3PdO", "space_group": "Pnma", "property": "orbital make-up of the electronic states", "method": {"name": "r²SCAN, with Löwdin's projections of the states", "program": "our DFT code", "known_error": "In our tests on 61 crystals, our DFT code and VASP agreed within 0.05 eV on a centre and 1 point on a share nine times in ten, but another choice of orbitals often changes a share by 10 to 60% of itself, and typically moves a centre by 0.1 eV, or by 0.3 for an early metal's d and 0.7 for a metal's p."}, "notes": ["Our DFT code projects the states on free atoms' orbitals, made orthogonal by Löwdin's method, and our own script averages over energy, so counts and shares are approximate.", "A shell's centre is the mean energy of the middle 80% of its filled states, over all its element's atoms, and its marks are the means around their 10% and 90% points. Its count includes its share of the bonds, so a formally empty shell has one too.", "What a shell has below the lowest energy that is counted, as in the 2s bands of N, O and F, is left out, so its count can be short.", "Energies are from the Fermi level, and states are counted down to −12 eV. A shell may have gaps between its marks, so its centre is a mean and needn't be a level. Weight in a distant band can pull a mark far out, and the centre too.", "Densities of states are of both spins, and are converged to about 5%, except beside narrow peaks and in dips. Those at the Fermi level are averaged over about 0.1 eV, so beside a steep edge they take in its tail.", "The rest of the states lies in shells that aren't named, such as most elements' outer s, or in no orbital, as between the atoms. Most metals' empty p shells aren't projected on, so their neighbours' counts and shares take in part of that weight.", "The d shell of La is wide enough to take in part of the neighbours' states, so its weight in the filled states and at the Fermi level can be too high.", "The f shell of La is empty in the free atom, so its count is mixed in from other states, and its weight in the filled states and at the Fermi level depends much on the projection."], "structure": {"cell": {"a": 7.196, "b": 10.161, "c": 6.765}, "sites": [["La", "4c", 0.0269, 0.25, 0.1179], ["La", "8d", 0.1899, 0.0556, 0.6882], ["Pd", "4c", 0.4099, 0.25, 0.9477], ["O", "4a", 0, 0, 0]], "relaxed_in": "r²SCAN", "starting_structure": "a guess, made by putting other elements into another crystal's structure, and relaxing or resizing it with learned potentials"}, "values": {"filled_shells": {"La 5d": {"electrons_per_atom": 2.0, "centre_eV": -1.78, "lower_mark_eV": -4.9, "upper_mark_eV": -0.2}, "La 4f": {"electrons_per_atom": 0.2, "centre_eV": -2.28, "lower_mark_eV": -5.0, "upper_mark_eV": -0.2}, "Pd 4d": {"electrons_per_atom": 9.1, "centre_eV": -3.5, "lower_mark_eV": -3.8, "upper_mark_eV": -3.2}, "O 2p": {"electrons_per_atom": 4.8, "centre_eV": -5.04, "lower_mark_eV": -5.6, "upper_mark_eV": -4.4}}, "states_at_the_fermi_level_per_eV_per_atom": 0.74, "mean_states_per_eV_per_atom_in_ranges_from_the_fermi_level": {"−1.5 to 0 eV": 0.66, "−0.3 to 0 eV": 0.77, "0 to 0.3 eV": 0.8, "0 to 1.5 eV": 1.05}, "shares_at_the_fermi_level_percent": {"La 5d": 72, "La 4f": 8, "Pd 4d": 5, "O 2p": 1, "the rest": 15}, "states_at_the_fermi_level_per_eV_per_atom_of_its_element": {"La 5d": 0.89, "La 4f": 0.094, "Pd 4d": 0.18, "O 2p": 0.037}}, "ground_state": {"method": "r²SCAN", "program": "our DFT code", "energy_above_hull_meV_per_atom": 29, "magnetic_order": "none"}, "notes_on_the_results": {"notes": ["Within 1.5 eV of the Fermi level the density of states, per eV and atom and averaged over about 0.1 eV, is highest (1.84) at the upper end of that range. Within 1.5 eV of the Fermi level it is lowest (0.10) at the lower end of that range."]}, "run_times": {"this_property": ["Our DFT code, r²SCAN single point with density of states (20 atoms, 120 k-points, 630-point k-mesh for the density of states): 65 s on 16 vCPUs (AMD EPYC)."]}}